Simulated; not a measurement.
{"series": "Adsorption of the compounds M(OiPr)4 on hydroxylated α-Al₂O₃(0001), with 15.3 bridging OH per nm²", "what_changes": "the central atom M", "about": "These values are gathered from the members' own records, and the series may have further members that aren't given here. A pair of members is compared in the methods that have both. The methods disagree on it if two put it in opposite orders, each by more than any stated margin, and it's otherwise too close to tell if one is within that margin. Signs are counted likewise. A percentage is null where the mean size is within the margin. Agreement between methods doesn't show that they're right.", "quantities": [{"quantity": "adsorption energy, in eV", "methods_and_checks": ["Plane-wave PAW DFT, with one adsorbate in a periodic slab's cell. A learned potential proposed the poses, r²SCAN+rVV10 relaxed the best, and the other functionals took its lowest structure, which they relaxed again on metals and left as it was elsewhere, so another form may be lower in them. Each value is for the lowest structure found in which the adsorbate stays whole, counted from the clean slab and the free adsorbate, and is negative for binding. A member that reacted in every start, or in effect in its lowest structure, is missing. Reactions weren't searched for and no barrier was calculated, so a member with no remark on a lower product may be only metastable too. Members can also differ in their cell, as each one's coverage shows, and unlike surfaces in their slab's thickness and in how fully they're ended."], "members": [{"member": "Ti(OiPr)4", "note": "0.7 per nm²; Ti bonded to the surface's O at 2.46 Å, hydrogen-bonded; its class is unchecked against measurements", "r²SCAN+rVV10": -1.68, "rev-vdW-DF2": -1.44, "RPBE-D3": -1.65, "HSE06-D3": -1.81, "ωB97M-V": -1.74}, {"member": "Zr(OiPr)4", "note": "0.7 per nm²; Zr bonded to the surface's O at 2.33 Å, hydrogen-bonded; counted from the monomer, though its vapour can be largely dimers; its class is unchecked against measurements", "r²SCAN+rVV10": -2.19, "rev-vdW-DF2": -1.89, "RPBE-D3": -2.1, "HSE06-D3": -2.29, "ωB97M-V": -2.28}, {"member": "Hf(OiPr)4", "note": "0.7 per nm²; Hf bonded to the surface's O at 2.29 Å, hydrogen-bonded; counted from the monomer, though its vapour can be largely dimers; its class is unchecked against measurements", "r²SCAN+rVV10": -2.22, "rev-vdW-DF2": -1.92, "RPBE-D3": -2.09, "HSE06-D3": -2.31, "ωB97M-V": -2.34}], "agreement": {"margin": 0.05, "all methods": {"on_each_member's_sign": {"agree": 3, "disagree": 0}, "on_each_pair's_order": {"agree": 2, "disagree": 0, "too_close_to_tell": 1}}, "rev-vdW-DF2 against r²SCAN+rVV10": {"on_each_member's_sign": {"agree": 3, "disagree": 0}, "on_each_pair's_order": {"agree": 2, "disagree": 0, "too_close_to_tell": 1}, "mean_difference": 0.28, "mean_absolute_difference_as_percent_of_the_mean_size": 13.8, "mean_absolute_difference_in_changes_between_members_as_percent_of_their_mean_size": 11.1}, "RPBE-D3 against r²SCAN+rVV10": {"on_each_member's_sign": {"agree": 3, "disagree": 0}, "on_each_pair's_order": {"agree": 2, "disagree": 0, "too_close_to_tell": 1}, "mean_difference": 0.0833, "mean_absolute_difference_as_percent_of_the_mean_size": 4.1, "mean_absolute_difference_in_changes_between_members_as_percent_of_their_mean_size": 18.5}, "HSE06-D3 against r²SCAN+rVV10": {"on_each_member's_sign": {"agree": 3, "disagree": 0}, "on_each_pair's_order": {"agree": 2, "disagree": 0, "too_close_to_tell": 1}, "mean_difference": -0.107, "mean_absolute_difference_as_percent_of_the_mean_size": 5.3, "mean_absolute_difference_in_changes_between_members_as_percent_of_their_mean_size": 7.4}, "ωB97M-V against r²SCAN+rVV10": {"on_each_member's_sign": {"agree": 3, "disagree": 0}, "on_each_pair's_order": {"agree": 2, "disagree": 0, "too_close_to_tell": 1}, "mean_difference": -0.09, "mean_absolute_difference_as_percent_of_the_mean_size": 4.4, "mean_absolute_difference_in_changes_between_members_as_percent_of_their_mean_size": 11.1}}}]}